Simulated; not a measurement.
{"formula": "EuAt2", "space_group": "P-3m1", "property": "magnetic ground state among collinear orders", "method": {"name": "r²SCAN+rVV10", "program": "dft", "known_error": "On compounds whose moments are Eu's in our tests, it told rightly whether a magnet has a net moment or is an antiferromagnet in 40 of 65, gave a net moment to 25 of the 51 antiferromagnets, and gave moments to all 6 that have no magnetic order."}, "notes": ["The moments are spins alone, and a site's is that within a sphere whose radius is about 0.4 of its atom's shortest bond.", "The values with spin–orbit coupling rest on a further run, with no atom moved and the spins started along c. All the others leave it out.", "Nearly all the compounds of At from which the hull is built are copies of like elements' compounds, so a missing competing phase is likelier than usual.", "r²SCAN puts Eu's filled 4f levels too high, which narrows the gap of a compound of divalent Eu or closes it, and its volume can be 5% too small. Spin–orbit coupling, left out unless a result names it, is strong in At. In our r²SCAN tests it raised four astatides' formation energies by 0.2 eV per At atom, lowered KAtF₄'s by as much, and narrowed the astatides' gaps by up to 0.9 eV.", "With spin–orbit coupling a gap in r²SCAN+rVV10 is usually too narrow, so it needn't be nearer the real one than the gap without."], "caution": "Some of these results are doubtful; see the notes after them.", "structure": {"cell": {"a": 4.7, "c": 7.25}, "sites": [["Eu", "1a", 0, 0, 0], ["At", "2d", "1/3", "2/3", 0.2664]], "relaxed_in": "r²SCAN+rVV10", "starting_structure": "a guess, made by putting other elements into another crystal's structure, with its cell estimated from like compounds, by learned potentials and a fit to DFT's volumes"}, "values": {"magnetic_order": "antiferromagnetic", "kind_of_order_is_decided_in_this_method": false, "net_moment_μB_per_formula_unit": 0.0, "site_moments_μB": {"Eu": [6.95, -6.95], "At": [0.04, -0.04]}, "with_spin_orbit": {"sizes_of_spin_moments_μB": {"Eu": 6.93}}, "without_it_on_the_same_k_points": {"sizes_of_spin_moments_μB": {"Eu": 6.95}}, "list_of_orders": [{"order": "the ground state's order (spins opposed in none of the Eu–Eu pairs at 4.70 Å and all at 7.25 Å)", "energy_meV_per_magnetic_atom": -0.2}, {"order": "parallel spins", "energy_meV_per_magnetic_atom": 0}, {"order": "spins opposed in 2/3 of the Eu–Eu pairs at 4.70 Å and none at 7.25 Å", "energy_meV_per_magnetic_atom": 4.6}, {"order": "spins opposed in 2/3 of the Eu–Eu pairs at 4.70 Å and half at 7.25 Å", "energy_meV_per_magnetic_atom": 4.7}]}, "ground_state": {"method": "r²SCAN+rVV10", "program": "dft", "energy_above_hull_meV_per_atom": 0}, "notes_on_the_results": {"notes": ["By their coarse meshes of k-points, the list's energies can be several meV off.", "The magnetic order is undecided, since the lowest states are too close to rank with confidence. One of them has a net moment of 7.0 μB per formula unit, and the values are for another. Spins are parallel out to 4.70 Å, and opposed in all of the Eu–Eu pairs at 7.25 Å and in none at 8.14 Å. The spins form alternating (001) layers, 7.3 Å apart.", "This is the lowest state found from five collinear starts. The list's distances and energies, per Eu, are from rougher runs with fewer k-points, on the structure relaxed from parallel spins. With the two compared states relaxed and with the full k-points, this state lies 0.3 meV per Eu below parallel spins. The gap depends on the order: in r²SCAN+rVV10 and on the same k-points, another state, with a net moment of 7.0 μB per formula unit, has a gap that is 0.08 eV narrower. The list leaves out further states, from +4.7 up.", "At its size, the gap in r²SCAN+rVV10 is typically 20 to 40% too narrow, by our tests, and can be under half the real one."]}}